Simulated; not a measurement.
{"material": "P2₁/c La₂SiO₅(100) on C2/c LuNbO₄(010)", "family": "junctions of semiconductors and insulators", "design": {"substrate": "LuNbO4", "film": "La2SiO5", "fit": 1}, "method": "One abrupt interface between two stoichiometric slabs in vacuum, at 0 K, with the film strained to the substrate. Indices are on the axes of each space group's standard setting. Each crystal was relaxed beforehand in r²SCAN+rVV10 in VASP. The learned potential PET-MAD ranked its faces and endings, and with D3 chose the arrangement, and but for magnetic metals and some other magnets set the film's thinning and inner displacements and each slab's far face, which DFT holds as they are. r²SCAN+rVV10 in our DFT code (PAW, 480 eV, dipole correction) relaxed up to 6 Å on each side of the interface, and the same atoms of each slab alone, for up to three pairs of endings. The values are those of the pair with the highest work of separation less the cost of its two cuts, which is the potential's less what the bare slabs gain in DFT. Band edges are those of the unstrained bulk crystals in HSE06, plus any spin–orbit shift from r²SCAN in VASP, lined up by the atoms' potentials in each slab's middle, and followed to the interface along any field there.", "check_against_measurements": {"summary": "The valence offsets were compared with published measurements on 103 pairs, whatever face was measured, and the conduction offsets on 40, many of them derived from measured gaps. They were 0.91 and 0.93 eV off (root mean square). Half of the valence offsets were within 0.38 eV, but 19 missed by over 1 eV, and the worst by 3.9 eV. Sorted afterwards, those with a face that is said to be made neutral by a partly filled plane, or with a warning of a field, did no better than predicting no change, and those with a gap of over 6 eV were about 1.2 eV off. The work and the dipole are unchecked. About a fifth of the library was added after this comparison: most of its magnets, ordered alloys and semimetals, every crystal of over 24 atoms, and those with Pr, Nd or a noble gas.", "properties": {"valence offset": {"bar": "missed, with a mean error in a change of 0.92 eV, against a bar of 0.35 and 1.76 for predicting no change", "least_change_taken_as_resolved": "0.95 eV"}, "conduction offset": {"bar": "missed, with a mean error in a change of 0.70 eV, against a bar of 0.35 and 1.42 for predicting no change", "least_change_taken_as_resolved": "0.95 eV"}}}, "known_limit": "Where our DFT code holds a lanthanide's 4f shell in the core, it uses pslibrary's PAW files with an added f projector. That projector was set by agreement with VASP, so a repeat in VASP isn't wholly independent.", "warnings": ["The 4f electrons of Lu are held in the core, as for a trivalent atom, by pslibrary's PAW files with an added f projector that was set by agreement with VASP.", "Only those faces of La₂SiO₅ that have small cells were tried, so it may have one of lower energy.", "Nothing tests how far the two crystals would react in time, or whether this interface could be grown. Other faces, endings or oxygen contents can give very different values."], "substrate": {"formula": "LuNbO4", "space_group": "C2/c", "lattice_lengths_A": [6.954, 10.71, 5.019], "face": "(010)", "cells_in_the_ending": 1, "outer_planes_before_relaxing": "O₂, LuNb at 1.0 Å, O₂ at 1.9 Å, O₂ at 2.6 Å", "on_the_relaxed_bare_face": "each element's outermost atom lies at a depth of 0.0 Å for O, 1.0 Å for Lu and 1.0 Å for Nb", "hse06_gap_eV": 5.2, "r2scan_rvv10_gap_without_spin_orbit_coupling_eV": 4.1, "spin_orbit_coupling_included": true, "bare_ionisation_energy_eV": 8.66, "bare_electron_affinity_eV": 3.46}, "film": {"formula": "La2SiO5", "space_group": "P2_1/c", "lattice_lengths_A": [9.279, 7.502, 7.012], "face": "(100)", "cells_in_the_ending": 1, "outer_planes_before_relaxing": "La₂O₂, O₂ at 0.4 Å, Si₂O₂ at 1.0 Å, O₄ at 2.6 Å", "on_the_relaxed_bare_face": "each element's outermost atom lies at a depth of 0.0 Å for O, 0.1 Å for La and 0.6 Å for Si", "note": "The lattice lengths are the unstrained crystal's, and the bare levels the strained film's.", "hse06_gap_eV": 6.24, "r2scan_rvv10_gap_without_spin_orbit_coupling_eV": 5.07, "spin_orbit_coupling_included": true, "bare_ionisation_energy_eV": 6.07, "bare_electron_affinity_eV": -0.17}, "fit": "1 cell of La₂SiO₅(100) on 2 of LuNbO₄(010), with [001] along [100], in 51.7 Å² and 192 atoms; the film is strained by +0.5% and −2.2% in the plane and +1.1% along its normal", "values": {"valence_offset_eV": 0.66, "conduction_offset_eV": 1.7, "work_of_separation_J_per_m2": 0.97, "shortest_distance_across_A": 2.28, "interface_dipole_eV": -1.93, "alignment": "staggered (type II), with the lower conduction edge in LuNbO₄ and the higher valence edge in La₂SiO₅"}, "standard_errors": {}, "definitions": {"valence_offset_eV": "The film's valence edge less the substrate's.", "conduction_offset_eV": "The film's conduction edge less the substrate's.", "work_of_separation_J_per_m2": "The energy to part the interface into two relaxed slabs, with the film still strained.", "shortest_distance_across_A": "The shortest distance between an atom of the substrate and one of the film.", "interface_dipole_eV": "How far joining raises the film's levels against the substrate's, from where a common vacuum level puts them."}, "search": ["the learned potential PET-MAD, with D3's dispersion, relaxed 32 placings, and has a work of separation of 1.05 J/m² for this one", "LuNbO₄ ends, before relaxing and in one cell of its face, in O₂, LuNb at 1.0 Å, O₂ at 1.9 Å, O₂ at 2.6 Å", "La₂SiO₅ ends, before relaxing and in one cell of its face, in La₂O₂, O₂ at 0.4 Å, Si₂O₂ at 1.0 Å, O₄ at 2.6 Å"], "other_endings": [], "bonding": "shortest distance across 2.28 Å (O–Lu, the film's atom first); contacts within 1.17 times their covalent radii and 0.7 Å of both atoms' shortest: O–Lu 5.8 per nm² at 2.28–2.63 Å, La–O 7.7 per nm² at 2.36–2.94 Å", "structure": {"cell_A": [[-4.673, 5.151, 0.0], [-5.365, -5.151, 0.0], [0.0, 0.0, 60.48]], "symbols": "O O Lu Nb O O O O Nb Lu O O O O Lu Nb O O O O Nb Lu O O O O Lu Nb O O O O Nb Lu O O O O Lu Nb O O O O Nb Lu O O O O Lu Nb O O O O Nb Lu O O O O Lu Nb O O O O Nb Lu O O O O Lu Nb O O O O Nb Lu O O O O Lu Nb O O O O Nb Lu O O O O La La O O Si Si O O O O O O La La La La O O O O O O Si Si O O La La O O O O La La O O Si Si O O O O O O La La La La O O O O O O Si Si O O La La O O O O La La O O Si Si O O O O O O La La La La O O O O O O Si Si O O La La O O", "substrate_atoms": 96, "positions_from_the_learned_potential_A": [[-4.89, 4.06, 6.66], [-2.29, 1.11, 6.66], [-3.59, 2.58, 7.66], [-1.26, 0.01, 7.69], [-7.49, -1.24, 8.53], [-5.4, -3.9, 8.53], [-2.59, 1.31, 9.33], [-4.59, 3.85, 9.33], [-3.76, 0.0, 10.11], [-6.45, -2.57, 10.35], [-5.32, -4.29, 11.22], [-7.57, -0.86, 11.22], [-2.38, 1.71, 12.07], [-5.15, -1.71, 12.07], [-1.25, 0.0, 12.98], [-3.59, 2.58, 13.17], [-4.74, 1.28, 14.01], [-7.81, -1.28, 14.01], [-5.3, -1.28, 14.69], [-2.23, 1.28, 14.69], [-6.45, -2.58, 15.53], [-3.76, -0.0, 15.73], [-7.66, -1.71, 16.64], [-4.89, 1.71, 16.64], [-4.72, 4.28, 17.42], [-2.47, 0.87, 17.42], [-3.59, 2.58, 18.33], [-1.25, -0.0, 18.53], [-7.42, -1.29, 19.37], [-5.47, -3.86, 19.37], [-2.62, 1.29, 20.05], [-4.57, 3.86, 20.05], [-3.76, -0.0, 20.88], [-6.45, -2.58, 21.08], [-5.32, -4.28, 21.99], [-7.57, -0.87, 21.99], [-2.38, 1.7, 22.8], [-5.11, -1.69, 22.88], [-6.28, -0.0, 23.68], [-3.6, 2.57, 23.89], [-4.92, 1.39, 24.61], [-7.64, -1.38, 24.73], [-5.12, -1.36, 25.63], [-2.46, 1.25, 25.43], [-6.56, -2.61, 26.11], [-3.62, -0.27, 26.86], [-7.51, -1.73, 27.42], [-4.93, 1.44, 27.26], [-5.23, -1.09, 6.66], [-7.31, 1.11, 6.66], [-3.94, -2.57, 7.66], [-6.28, 0.01, 7.69], [-2.48, -1.24, 8.53], [-5.05, 1.25, 8.53], [-7.61, 1.31, 9.33], [-4.93, -1.31, 9.33], [-8.78, 0.0, 10.11], [-6.1, 2.58, 10.35], [-4.97, 0.86, 11.22], [-2.56, -0.86, 11.22], [-7.4, 1.71, 12.07], [-4.8, 3.44, 12.07], [-6.27, 0.0, 12.98], [-3.94, -2.58, 13.17], [-5.08, -3.87, 14.01], [-2.79, -1.28, 14.01], [-4.95, 3.87, 14.69], [-7.25, 1.28, 14.69], [-6.1, 2.58, 15.53], [-8.78, 0.0, 15.73], [-2.64, -1.71, 16.64], [-5.24, -3.44, 16.64], [-5.06, -0.87, 17.42], [-7.48, 0.87, 17.42], [-3.94, -2.58, 18.33], [-6.27, 0.0, 18.53], [-2.4, -1.29, 19.37], [-5.13, 1.29, 19.37], [-7.64, 1.29, 20.05], [-4.91, -1.29, 20.05], [-8.78, -0.0, 20.88], [-6.1, 2.58, 21.08], [-4.98, 0.87, 21.99], [-2.55, -0.87, 21.99], [-7.42, 1.72, 22.88], [-4.77, 3.47, 22.78], [-1.27, -0.01, 23.7], [-3.93, -2.57, 24.01], [-5.17, -3.84, 24.72], [-2.65, -1.39, 24.86], [-4.69, 3.82, 25.43], [-7.38, 1.28, 25.62], [-5.95, 2.5, 26.14], [-8.76, 0.01, 26.64], [-1.83, -1.5, 27.46], [-5.75, -3.86, 27.24], [-1.83, 1.34, 53.82], [-4.46, 3.7, 53.73], [-5.42, -2.23, 53.78], [-6.05, 1.98, 53.78], [-7.13, -0.7, 53.82], [-2.78, -1.32, 53.82], [-2.75, 0.19, 53.19], [-8.61, -0.57, 53.15], [-8.76, 1.08, 53.1], [-4.38, 0.48, 53.12], [-2.37, 0.19, 51.55], [-8.6, -0.93, 51.51], [-5.31, -2.05, 51.52], [-6.23, 1.89, 51.51], [-8.39, 1.42, 50.62], [-4.71, 0.12, 50.65], [-7.25, -2.69, 50.34], [-5.48, 3.84, 50.36], [-5.7, -4.32, 49.46], [-4.03, 2.09, 49.47], [-3.28, -1.59, 49.4], [-6.82, -0.22, 49.39], [-6.97, -2.29, 47.88], [-5.88, 3.59, 47.89], [-2.84, -1.45, 47.83], [-6.99, -0.65, 47.83], [-8.47, -0.34, 47.23], [-3.04, 0.06, 47.25], [-5.96, -4.35, 47.03], [-4.0, 2.37, 47.03], [-3.58, -2.51, 46.87], [-5.93, 0.09, 46.87], [-4.72, 4.25, 45.21], [-2.37, 1.66, 45.22], [-7.7, 0.94, 45.05], [-4.3, -0.63, 45.06], [-5.19, -3.07, 44.85], [-5.25, 1.68, 44.84], [-5.46, 3.2, 44.25], [-6.67, -2.76, 44.26], [-6.69, -1.12, 44.21], [-2.42, -1.85, 44.19], [-5.03, 3.34, 42.67], [-6.82, -3.18, 42.68], [-7.93, 0.92, 42.61], [-4.28, -0.36, 42.61], [-6.45, -0.75, 41.73], [-2.76, -2.04, 41.73], [-5.24, -4.83, 41.47], [-3.56, 1.6, 41.47], [-8.43, -1.35, 40.59], [-2.04, -0.07, 40.59], [-5.96, 1.38, 40.53], [-4.87, -2.4, 40.52], [-5.0, -4.47, 38.99], [-3.9, 1.42, 39.0], [-5.54, 1.52, 38.95], [-5.01, -2.82, 38.94], [-6.5, -2.51, 38.35], [-5.74, 3.04, 38.36], [-8.65, -1.37, 38.15], [-2.02, 0.2, 38.14], [-6.28, 0.47, 37.99], [-3.96, -2.09, 37.98], [-2.75, 2.08, 36.32], [-5.07, 4.63, 36.33], [-5.73, -1.24, 36.17], [-7.0, 2.34, 36.17], [-7.89, -0.1, 35.97], [-3.28, -0.49, 35.95], [-3.48, 1.02, 35.36], [-9.37, 0.21, 35.37], [-4.71, -3.29, 35.32], [-5.12, 1.12, 35.31], [-3.04, 1.13, 33.79], [-9.53, -0.22, 33.82], [-5.94, -1.21, 33.75], [-6.94, 2.61, 33.73], [-4.43, -2.87, 32.9], [-5.52, 0.89, 32.69], [-7.95, -1.85, 32.65], [-1.57, -0.56, 32.56], [-6.34, -3.55, 31.75], [-4.65, 2.83, 31.76], [-4.0, -0.69, 31.43], [-7.94, 0.6, 31.65], [-7.51, -1.47, 30.27], [-1.83, -1.04, 30.22], [-3.37, -0.57, 29.9], [-7.55, 0.17, 30.09], [-8.69, 0.45, 28.96], [-3.11, 0.92, 29.24], [-6.1, -3.16, 29.45], [-4.78, 2.71, 29.39], [-4.26, -1.39, 28.8], [-6.11, 0.89, 29.94]], "relaxed_positions_A": [[-4.89, 4.06, 6.66], [-2.29, 1.11, 6.66], [-3.59, 2.58, 7.66], [-1.26, 0.01, 7.69], [-7.49, -1.24, 8.53], [-5.4, -3.9, 8.53], [-2.59, 1.31, 9.33], [-4.59, 3.85, 9.33], [-3.76, 0.0, 10.11], [-6.45, -2.57, 10.35], [-5.32, -4.29, 11.22], [-7.57, -0.86, 11.22], [-2.38, 1.71, 12.07], [-5.15, -1.71, 12.07], [-1.25, 0.0, 12.98], [-3.59, 2.58, 13.17], [-4.74, 1.28, 14.01], [-7.81, -1.28, 14.01], [-5.3, -1.28, 14.69], [-2.23, 1.28, 14.69], [-6.45, -2.58, 15.53], [-3.76, 0.0, 15.73], [-7.66, -1.71, 16.64], [-4.89, 1.71, 16.64], [-4.72, 4.28, 17.42], [-2.47, 0.87, 17.42], [-3.59, 2.58, 18.33], [-1.25, 0.0, 18.53], [-7.42, -1.29, 19.37], [-5.47, -3.86, 19.37], [-2.62, 1.29, 20.05], [-4.57, 3.86, 20.05], [-3.76, 0.0, 20.88], [-6.45, -2.58, 21.08], [-5.32, -4.28, 21.99], [-7.57, -0.87, 21.99], [-2.37, 1.69, 22.76], [-5.12, -1.68, 22.84], [-6.28, -0.0, 23.67], [-3.6, 2.58, 23.85], [-4.92, 1.4, 24.56], [-7.64, -1.38, 24.67], [-5.12, -1.34, 25.6], [-2.46, 1.24, 25.38], [-6.57, -2.59, 26.08], [-3.62, -0.27, 26.84], [-7.56, -1.72, 27.36], [-4.91, 1.45, 27.2], [-5.23, -1.09, 6.66], [-7.31, 1.11, 6.66], [-3.94, -2.57, 7.66], [-6.28, 0.01, 7.69], [-2.48, -1.24, 8.53], [-5.05, 1.25, 8.53], [-7.61, 1.31, 9.33], [-4.93, -1.31, 9.33], [-8.78, 0.0, 10.11], [-6.1, 2.58, 10.35], [-4.97, 0.86, 11.22], [-2.56, -0.86, 11.22], [-7.4, 1.71, 12.07], [-4.8, 3.44, 12.07], [-6.27, 0.0, 12.98], [-3.94, -2.58, 13.17], [-5.08, -3.87, 14.01], [-2.79, -1.28, 14.01], [-4.95, 3.87, 14.69], [-7.25, 1.28, 14.69], [-6.1, 2.58, 15.53], [-8.78, 0.0, 15.73], [-2.64, -1.71, 16.64], [-5.24, -3.44, 16.64], [-5.06, -0.87, 17.42], [-7.48, 0.87, 17.42], [-3.94, -2.58, 18.33], [-6.27, 0.0, 18.53], [-2.4, -1.29, 19.37], [-5.13, 1.29, 19.37], [-7.64, 1.29, 20.05], [-4.91, -1.29, 20.05], [-8.78, 0.0, 20.88], [-6.1, 2.58, 21.08], [-4.98, 0.87, 21.99], [-2.55, -0.87, 21.99], [-7.41, 1.7, 22.85], [-4.79, 3.48, 22.74], [-1.27, -0.01, 23.69], [-3.94, -2.57, 23.97], [-5.17, -3.83, 24.69], [-2.65, -1.38, 24.81], [-4.69, 3.84, 25.38], [-7.39, 1.27, 25.59], [-5.95, 2.5, 26.1], [-8.78, 0.02, 26.6], [-1.82, -1.47, 27.4], [-5.76, -3.86, 27.19], [-1.82, 1.33, 53.79], [-4.46, 3.69, 53.7], [-5.41, -2.25, 53.76], [-6.05, 1.97, 53.75], [-7.13, -0.71, 53.8], [-2.77, -1.34, 53.79], [-2.74, 0.18, 53.16], [-8.61, -0.59, 53.12], [-8.76, 1.06, 53.07], [-4.37, 0.47, 53.09], [-2.37, 0.18, 51.52], [-8.59, -0.94, 51.48], [-5.3, -2.07, 51.5], [-6.23, 1.88, 51.48], [-8.39, 1.4, 50.6], [-4.71, 0.11, 50.62], [-7.25, -2.71, 50.31], [-5.48, 3.82, 50.33], [-5.7, -4.33, 49.44], [-4.02, 2.08, 49.44], [-3.27, -1.61, 49.37], [-6.81, -0.23, 49.37], [-6.96, -2.31, 47.85], [-5.87, 3.58, 47.86], [-2.83, -1.47, 47.81], [-6.98, -0.66, 47.8], [-8.47, -0.35, 47.21], [-3.04, 0.05, 47.22], [-5.95, -4.36, 47.01], [-3.99, 2.36, 47.0], [-3.57, -2.52, 46.85], [-5.92, 0.07, 46.84], [-4.72, 4.24, 45.18], [-2.36, 1.64, 45.19], [-7.7, 0.92, 45.03], [-4.29, -0.65, 45.03], [-5.18, -3.09, 44.83], [-5.25, 1.67, 44.81], [-5.45, 3.18, 44.22], [-6.67, -2.78, 44.23], [-6.68, -1.13, 44.18], [-2.41, -1.87, 44.17], [-5.03, 3.32, 42.64], [-6.81, -3.2, 42.65], [-7.92, 0.91, 42.59], [-4.27, -0.38, 42.58], [-6.44, -0.77, 41.7], [-2.75, -2.05, 41.7], [-5.23, -4.84, 41.45], [-3.56, 1.59, 41.45], [-8.42, -1.37, 40.56], [-2.04, -0.08, 40.56], [-5.95, 1.36, 40.5], [-4.86, -2.42, 40.5], [-4.99, -4.48, 38.96], [-3.9, 1.4, 38.98], [-5.53, 1.51, 38.92], [-5.01, -2.84, 38.92], [-6.49, -2.53, 38.32], [-5.74, 3.02, 38.33], [-8.65, -1.39, 38.12], [-2.02, 0.18, 38.11], [-6.27, 0.45, 37.96], [-3.95, -2.1, 37.95], [-2.74, 2.06, 36.3], [-5.06, 4.62, 36.31], [-5.72, -1.25, 36.14], [-6.99, 2.33, 36.15], [-7.88, -0.11, 35.94], [-3.27, -0.51, 35.93], [-3.48, 1.01, 35.34], [-9.37, 0.2, 35.34], [-4.71, -3.31, 35.3], [-5.11, 1.11, 35.28], [-3.04, 1.11, 33.75], [-9.52, -0.23, 33.78], [-5.94, -1.23, 33.69], [-6.92, 2.59, 33.66], [-4.42, -2.9, 32.89], [-5.5, 0.89, 32.68], [-7.95, -1.85, 32.61], [-1.57, -0.58, 32.52], [-6.34, -3.55, 31.71], [-4.65, 2.82, 31.71], [-3.98, -0.72, 31.36], [-7.95, 0.58, 31.58], [-7.51, -1.49, 30.2], [-1.78, -1.0, 30.15], [-3.34, -0.59, 29.83], [-7.54, 0.15, 30.03], [-8.69, 0.42, 28.89], [-3.1, 0.9, 29.14], [-6.09, -3.19, 29.43], [-4.75, 2.71, 29.35], [-4.23, -1.4, 28.72], [-6.11, 0.88, 29.86]], "largest_force_eV_per_A": 0.058}, "run_times": ["structure search with the learned potential PET-MAD and D3 (192 atoms): 605 s on 16 vCPUs (AMD EPYC).", "r²SCAN+rVV10 potentials and edges of a bulk crystal in our DFT code (12 atoms): 8 s on 16 vCPUs (AMD EPYC).", "HSE06 band edges of a bulk crystal in our DFT code (12 atoms): 42 s on 16 vCPUs (AMD EPYC).", "r²SCAN+rVV10 potentials and edges of a bulk crystal in our DFT code (32 atoms): 19 s on 16 vCPUs (Intel Xeon).", "HSE06 band edges of a bulk crystal in our DFT code (32 atoms): 12 s on 60 vCPUs (AMD EPYC).", "r²SCAN+rVV10 relaxation of a slab in our DFT code, 2 runs (96 to 192 atoms): 203 to 2,108 s each on 16 vCPUs (AMD EPYC).", "r²SCAN+rVV10 single point of a slab in our DFT code, 2 runs (96 to 192 atoms): 127 to 2,804 s each on 16 vCPUs (AMD EPYC).", "r²SCAN+rVV10 relaxation of a slab in our DFT code (96 atoms): 73 s on 16 vCPUs (AMD EPYC).", "r²SCAN+rVV10 single point of a slab in our DFT code (96 atoms): 99 s on 16 vCPUs (Intel Xeon)."]}